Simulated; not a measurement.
{"series": "Pairs of Ba on a site of Hf with a defect on a site of Hf in monoclinic HfO2, at the charge -1", "what_changes": "the partner", "about": "These values are gathered from the members' own records, and the series may have further members that aren't given here. A pair of members is compared in the methods that have both. The methods disagree on it if two put it in opposite orders, each by more than any stated margin, and it's otherwise too close to tell if one is within that margin. Signs are counted likewise. A percentage is null where the mean size is within the margin. Agreement between methods doesn't show that they're right.", "quantities": [{"quantity": "the relaxation volume with the Fermi level tied to the valence band's edge, in Å³", "methods_and_checks": ["Plane-wave PAW DFT, from supercells' stresses, with each method on its own lattice. Against measurements, and as a share of their mean size, HSE06 missed the volumes of 12 dopants in Si, Ge, GaAs and diamond by 20% on average, the pressure shifts of 16 levels in Si, Ge, GaAs and InP by 19%, and the traceless dipoles of 6 defects in Si and diamond by 26%, with every clear sign right. Most of those levels' shifts are largely the band's own. No other host was checked, and so no oxide or nitride."], "members": [{"member": "Nb on a site of Hf", "HSE06": 16.1, "DD-r²SCAN": 16.2, "r²SCAN": 16.6}, {"member": "Sn on a site of Hf", "HSE06": 19.5, "DD-r²SCAN": 19.7, "r²SCAN": 20.1}, {"member": "Ta on a site of Hf", "HSE06": 16.8, "DD-r²SCAN": 16.8, "r²SCAN": 17.0}, {"member": "W on a site of Hf", "HSE06": 19.8, "DD-r²SCAN": 21.2, "r²SCAN": 21.3}], "agreement": {"margin": 0.7, "all methods": {"on_each_member's_sign": {"agree": 4, "disagree": 0}, "on_each_pair's_order": {"agree": 4, "disagree": 0, "too_close_to_tell": 2}}, "DD-r²SCAN against HSE06": {"on_each_member's_sign": {"agree": 4, "disagree": 0}, "on_each_pair's_order": {"agree": 4, "disagree": 0, "too_close_to_tell": 2}, "mean_difference": 0.425, "mean_absolute_difference_as_percent_of_the_mean_size": 2.4, "mean_absolute_difference_in_changes_between_members_as_percent_of_their_mean_size": 31.2}, "r²SCAN against HSE06": {"on_each_member's_sign": {"agree": 4, "disagree": 0}, "on_each_pair's_order": {"agree": 4, "disagree": 0, "too_close_to_tell": 2}, "mean_difference": 0.7, "mean_absolute_difference_as_percent_of_the_mean_size": 3.9, "mean_absolute_difference_in_changes_between_members_as_percent_of_their_mean_size": 29.0}}}]}